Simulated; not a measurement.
{"reaction": "Al(CH3)3 + Si(OH)(NH2)3 → Al(OSi(NH2)3)(CH3)2 + CH4", "site": "Si(OH)(NH2)3 stands for a silanol on nitride. The surface is silicon nitride.", "what": "Exchange. It breaks Al–C and H–O, and makes Al–O and H–C.", "about": "In area-selective deposition, unwanted growth often starts at a few sites or flaws of the surface that should stay bare. This is one first reaction at such a site, of a precursor, a fragment of one, an inhibitor, a co-reactant or a by-product. The second reactant is a small molecule that stands for one site of a surface, and its other groups only cap the bonds that would go on into the solid. It's free in the gas, so it lacks the solid's stiffness, crowding and neighbouring sites, and a cap that bends round and binds can set a value or a trend. Each molecule is taken as a monomer, though some dimerise, as many of Al's do. The entropies and rates are those of two free molecules, so they don't give a chance of sticking to a surface. The reaction was listed by rule, so the same pair may react faster in another way, and its molecules may never have been made. A complex may be held by a cap, and needn't be the lowest. Formulas show which atoms were joined at the start, and no multiple bonds.", "method": {"program": "PySCF 2.15.1, in Gaussian basis sets with density fitting. Elements beyond Kr have scalar-relativistic core potentials, and lighter ones no relativity.", "search": "The learned potential OrbMol-v2 searched each molecule's shapes, conformers and spins. It sought the path from random guesses with the bonds half made, and by drawing the free molecules together, and followed each saddle down on both sides. Isomers of one complex are taken to interconvert freely.", "structures": "The lowest few forms of each molecule and the lowest path's saddles were relaxed in ωB97X-D3(BJ), in def2-TZVP with def2-SVP on C and H. So were that path's intermediates, and the reactants' complex and the deepest one where the potential binds them by over 34 kJ/mol, in one whole spin. That functional also gave the harmonic vibrations (by finite differences), the dipoles, the Mayer bond orders and the Hirshfeld charges, whose free atoms are spherical, spin-restricted Hartree–Fock ones.", "energies": "Single points on those structures in def2-TZVPD, with no counterpoise correction. ωB97M-V is the main method, and each molecule has the spin that is lowest in it. Open shells are unrestricted, and so is a singlet saddle, pair's complex or molecule with a partly filled d shell, where ωB97X-D3(BJ) finds that lower. Those states were tested for stability only in that functional, from which the others start. The d⁰ molecules of Cr, Ru and Os were tested too, unless a doubt says otherwise, but are taken as open shells only where all four functionals prefer that by 8 kJ/mol or more, since exact exchange favours it. Other singlet molecules are restricted and untested. r²SCAN has no exact exchange, and usually puts barriers too low. Spin–orbit coupling is left out, but for the levels of free O, OH and halogen atoms, which are from separate first-order PBE0 runs in our DFT code.", "CCSD(T)": "On restricted Hartree–Fock orbitals with a frozen core, in def2-TZVPP, plus MP2's change on going to def2-QZVPP. It isn't extrapolated to a complete basis. Transition metals' outer s and p shells, and the d shells of Ga to Br and In to I, are correlated in these valence bases with no counterpoise correction, which overbinds their saddles and complexes (by up to 26 kJ/mol, or 39%, in a few tests in MP2).", "thermal_terms": "Ideal gases at 1 bar, of rigid rotors with unscaled harmonic vibrations, each in one conformer. The entropy of modes under about 100 cm⁻¹ is damped by Grimme's formula. All the methods share these terms.", "rates": "Transition-state theory from the free reactants over each saddle, with Eckart's tunnelling. That is in series with their meeting, as hard spheres 5 Å across, and with the products' parting, by detailed balance with such a meeting (or for a single product, with its falling apart at kT/h). They're forward rates, in the limit of high pressure, with any complex in a steady state. An error of 10 kJ/mol changes one eightfold at 300 °C. The shared entropies' error can be tenfold too, and isn't in the spread."}, "known_errors": ["Against measurements on small molecules, ωB97M-V missed three of our five marks. Its reaction enthalpies are off by 7 kJ/mol on average (8%) in 27 cases with no transition metal, which passed, and by 20 (24%) in 14 with one, which missed. Its 16 rates of abstraction are off threefold on average, which passed. Its 12 other rates are off twentyfold, and their changes between like cases by 106%, which missed. The worst are its only two of transition metals: Ti(NMe2)4 with NH3 is ten million times too slow, for no known reason, and Fe(CO)4 with H2, which changes spin, 20,000 times too fast. Its 20 activation energies are off by 7 kJ/mol (42%), which missed. In that order CCSD(T), which lacks that Ti case, is off by 6%, 16%, elevenfold, eightfold and 21%. Four more cases have no calculated rate. Nearly all the rates are of silanes and germanes, and none is of Mo, W, Ru, Rh or Ir, nor of an exchange between centres, a silylation, an addition to an oxo or a transfer of O.", "In 47 random cases with a rate, most of them small, a separate search from other random starts gave one over ten times higher in 1 (2%), by 300,000 times, and over ten times lower in 2.", "DFT refines only the potential's lowest saddle for a stage, unless that fails. ", "No site's model was checked against a measurement on a surface. So a small difference between two sites may be chance."], "molecules": {"Al(CH3)3": {"spin": "singlet", "reacting_bonds": ["Al–C 1.96 Å, order 1.05"], "dipole_D": 0.01, "symmetry_number": 6}, "Si(OH)(NH2)3": {"spin": "singlet", "reacting_bonds": ["H–O 0.96 Å, order 0.94"], "dipole_D": 1.44, "symmetry_number": 1}, "Al(OSi(NH2)3)(CH3)2": {"spin": "singlet", "reacting_bonds": ["Al–O 1.80 Å, order 0.84"], "charges_e": ["Al +0.50"], "dipole_D": 4.28, "symmetry_number": 1}, "CH4": {"spin": "singlet", "reacting_bonds": ["H–C 1.10 Å, order 1.00"], "dipole_D": 0.0, "symmetry_number": 12}}, "reaction_enthalpy_at_298_K_kJ_mol": {"ωB97M-V": -207.7, "PW6B95-D3(BJ)": -214.2, "PBE0-D3(BJ)": -206.8, "r²SCAN-D4": -214.6, "CCSD(T)": -211.0, "range": "7.8 kJ/mol, 4% of their mean size", "signs": "agree"}, "of_which_zero_point_kJ_mol": 5.9, "reaction_entropy_at_298_K_J_mol_K": -54.3, "ωB97M-V_reaction_free_energy_at_1_bar_kJ_mol": {"100 °C": -187.4, "200 °C": -181.9, "300 °C": -176.1, "400 °C": -170.3}, "paths": [{"whole_spin": "singlet", "tries": 224, "path": "The lowest found. A lower one may exist.", "stages": [{"saddle_between": "the reactants' complex and the products' complex, by descents on the potential, whose saddle is like this one", "imaginary_mode_cm-1": "1220i", "enthalpy_over_the_free_reactants_at_298_K_kJ_mol": {"ωB97M-V": -32.2, "PW6B95-D3(BJ)": -33.2, "PBE0-D3(BJ)": -41.3, "r²SCAN-D4": -49.6, "CCSD(T)": -29.5, "range": "20.1 kJ/mol, 54% of their mean size", "signs": "agree"}, "of_which_zero_point_kJ_mol": -2.8, "entropy_at_298_K_J_mol_K": -182.2, "parting": ["Al–C 2.12 Å, order 0.69", "H–O 1.16 Å, order 0.47"], "forming": ["Al–O 1.88 Å, order 0.59", "H–C 1.52 Å, order 0.37"], "other_bonds_between_the_two": ["Al–H 1.81 Å, order 0.15"], "charge_on_the_first_reactants_atoms_e": -0.05, "structure_Å": "Al 0.00 0.00 0.00; C 1.28 -1.28 -0.74; H 1.20 -1.36 -1.84; H 2.31 -0.99 -0.50; H 1.13 -2.30 -0.33; C -0.43 0.08 1.90; H -0.83 -0.88 2.28; H 0.47 0.30 2.51; H -1.17 0.86 2.13; C -1.76 0.08 -1.19; H -1.77 0.01 -2.29; H -1.92 -0.96 -0.84; H -2.65 0.64 -0.86; N 0.77 3.76 -2.33; H 0.09 4.29 -1.80; H 1.30 4.35 -2.94; Si 1.47 2.35 -1.64; N 2.74 2.41 -0.50; H 2.56 2.67 0.46; H 3.68 2.66 -0.78; N 2.08 1.47 -2.96; H 1.60 1.45 -3.84; H 2.63 0.64 -2.80; O 0.23 1.71 -0.74; H -0.73 1.20 -1.14"}], "lowest_complexes_found": [{"what": "the reactants' complex", "enthalpy_over_the_free_reactants_at_298_K_kJ_mol": {"ωB97M-V": -107.5, "PW6B95-D3(BJ)": -106.4, "PBE0-D3(BJ)": -111.1, "r²SCAN-D4": -111.8, "range": "5.4 kJ/mol, 5% of their mean size", "signs": "agree"}, "entropy_at_298_K_J_mol_K": -191.4, "parting": ["Al–C 1.99 Å, order 1.00", "H–O 0.97 Å, order 0.91"], "forming": ["Al–O 3.68 Å, order 0.00", "H–C 2.30 Å, order 0.06"], "other_bonds_between_the_two": ["Al–N 2.06 Å, order 0.52"], "charge_on_the_first_reactants_atoms_e": -0.28}]}], "rates": {"°C": [100, 200, 300, 400], "log10_rate_constant_cm3_per_molecule_and_s": {"ωB97M-V": [-11.5, -12.3, -12.8, -13.2], "PW6B95-D3(BJ)": [-11.4, -12.2, -12.8, -13.1], "PBE0-D3(BJ)": [-10.3, -11.3, -12.0, -12.5], "r²SCAN-D4": [-9.6, -10.4, -11.3, -11.8], "CCSD(T)": [-11.9, -12.6, -13.1, -13.4], "range": [2.3, 2.2, 1.8, 1.6]}, "ωB97M-V_log10_chance_per_collision": [-2.0, -2.9, -3.5, -3.9], "ωB97M-V_limited_at_300_°C_by": "a saddle", "ωB97M-V_tunnelling_factor_at_the_highest_saddle": [1.0, 1.0, 1.0, 1.0]}, "doubts": ["Some of these results are doubtful; see the notes after them."], "notes_on_the_results": {"doubts": ["In the product the new group has bent back and binds the metal again (Al–N 2.06 Å, order 0.53), which lowers its enthalpy and entropy. A surface may not allow that, unless it's by a neighbouring group of the site itself.", "Its highest saddle lies below the free reactants in electronic energy, where transition-state theory overstates the rate. No barrier was sought on the way into the complex before it."]}, "run_times": ["search over shapes, conformers and spins, with the learned potential OrbMol-v2, 4 runs (5 to 20 atoms): 9 to 111 s each on 4 vCPUs (AMD EPYC, Intel Xeon).", "ωB97X-D3(BJ) relaxations and vibrations, and single points in four functionals, in PySCF, 2 runs (5 to 13 atoms): 15 to 320 s each on 4 vCPUs (AMD EPYC).", "ωB97X-D3(BJ) relaxations and vibrations, and single points in four functionals, in PySCF, 2 runs (12 to 20 atoms): 212 to 1,208 s each on 8 vCPUs (AMD EPYC).", "search for a reaction's path, with the learned potential OrbMol-v2, 2 runs (25 atoms): 822 to 887 s each on 16 vCPUs (AMD EPYC).", "ωB97X-D3(BJ) saddle search and vibrations, and single points in four functionals, in PySCF (25 atoms): 1,618 s on 16 vCPUs (AMD EPYC).", "ωB97X-D3(BJ) relaxation of a complex, its vibrations, and single points in four functionals, in PySCF (25 atoms): 1,159 s on 16 vCPUs (AMD EPYC).", "CCSD(T) in a triple-zeta basis, and MP2 in that and a quadruple-zeta one, in PySCF, 2 runs (20 to 25 atoms): 2,030 to 8,475 s each on 32 vCPUs (AMD EPYC).", "CCSD(T) in a triple-zeta basis, and MP2 in that and a quadruple-zeta one, in PySCF, 2 runs (12 to 13 atoms): 398 to 577 s each on 8 vCPUs (AMD EPYC).", "CCSD(T) in a triple-zeta basis, and MP2 in that and a quadruple-zeta one, in PySCF (5 atoms): 7 s on 4 vCPUs (AMD EPYC)."]}